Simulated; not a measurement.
{"material": "R32 Ni₃Se₂(01-12) on P-3m1 GeSb₄Te₇(0001)", "family": "metals on semiconductors and insulators", "design": {"substrate": "GeSb4Te7", "film": "Ni3Se2", "fit": 1}, "method": "Our DFT code. r²SCAN+rVV10 with PAW at 480 eV and a dipole correction, on two stoichiometric slabs that meet at one interface, in vacuum. A metal's slab is about 12 Å thick, and another's about 18 to 22 Å, or less in the densest crystals. The learned potential PET-MAD, with D3, thins the strained film, relaxes each slab's far face, and searches the placings of a few stored endings. It moves a magnetic metal, and some other magnets, only as a whole, and those thin as a usual metal does. For up to three pairs of endings, DFT then relaxes up to 6 Å on each side of the interface, with the rest of the film rigid, and the same atoms of each slab alone. The values are those of the pair with the highest work of separation less the cost of its two cuts, which is the potential's less what the bare slabs gain in DFT. Band edges are the unstrained bulk crystals' in HSE06, plus spin–orbit shifts from r²SCAN in VASP where an element is as heavy as Cu (in a magnet, only with Se, Br, Te or I). They are lined up by the atoms' potentials in each slab's middle, and followed to the interface along any field there. Where a metal's carriers enter r²SCAN's own bands, they are read just behind the relaxed atoms. The crystals were relaxed once beforehand in VASP's r²SCAN+rVV10, and PET-MAD ranked their faces.", "check_against_measurements": {"summary": "The barriers were compared with published measurements on 249 pairs, whatever face was measured and with a pair's two barriers related by its measured gap, and were 0.45 eV off for electrons and 0.53 for holes (root mean square), with the largest misses on wide gaps. Their differences between two substrates under one metal beat predicting none, though for electrons only narrowly without the gaps of over 5 eV, but those between two metals on one substrate didn't: they were 0.44 eV off against 0.38, though 70% of those measured at 0.2 eV or more had the right sign. The works were compared with those of 62 pairs, mostly from liquid drops on ceramics or glass and then raised by 28% (the median by which the solid metals' calculated surface energies exceed their liquids' measured surface tensions), and were 0.76 J/m² too high on average, most of all on nitrides, SiC and diamond, and their differences were worse than predicting none (1.04 against 0.54 J/m²). The dipole is unchecked. Where two metals' barriers were calculated to differ by 0.65 eV or more, the measured difference was typically a third of that, so a ranking of metals is the calculation's, and may not hold in real contacts. The 25 electron barriers that were calculated at 0.6 eV or less, with 1.5 eV or more for holes, were 0.5 eV too low on average. About a fifth of the library was added after this comparison: most of its magnets, ordered alloys and semimetals, every crystal of over 24 atoms, and those with Pr, Nd or a noble gas. Eleven electron barriers with those metals, seven of them Cr's, were then 0.77 eV off, or 0.43 without Cr on BN, which was 2.2 eV too low. Three more were stopped unfinished.", "properties": {"electron barrier": {"bar": "missed, with an error in a change of substrate of 0.63 eV, against a bar of 0.40 and 1.31 for predicting no change", "least_change_taken_as_resolved": "0.65 eV"}, "hole barrier": {"bar": "missed, with an error in a change of substrate of 0.80 eV, against a bar of 0.40 and 1.71 for predicting no change", "least_change_taken_as_resolved": "0.8 eV"}}, "failed": {"a barrier's change between two metals on one substrate": "an error of 0.44 eV, against a bar of 0.40 and 0.38 for predicting no change", "work of separation": "an error in a change of 1.04 J/m², against a bar of 0.45 and 0.54 for predicting no change"}}, "known_limit": "Against measurements of liquid metals on crystals with a gap, this method's works of separation did worse than predicting no change. They are those of ideal, clean faces, and can be many times the measured ones, above all on diamond, SiC and nitrides.", "no_result": "The band edges of bulk GeSb₄Te₇ couldn't be calculated, so no DFT was run on the interface. The electrons did not reach self-consistency.", "run_times": ["r²SCAN+rVV10 potentials and edges of a bulk crystal in our DFT code (12 atoms): 17 s on 16 vCPUs (AMD EPYC).", "HSE06 band edges of a bulk crystal in our DFT code (12 atoms): 36 s on 16 vCPUs (AMD EPYC).", "a step, with no result: 393 s on 16 vCPUs (AMD EPYC).", "structure search with the learned potential PET-MAD and D3 (240 atoms): 331 s on 16 vCPUs (AMD EPYC)."]}